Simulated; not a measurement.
{"formula": "Cs5PtAs2", "space_group": "P6_3/mmc", "property": "plasma frequency and Fermi velocity", "method": {"name": "r²SCAN+rVV10", "program": "The DFT code and BoltzTraP2 26.3.1", "known_error": "In our tests on 28 metals, its plasma frequencies missed the measured ones by 13% in the median and were mostly too high, most of all in the magnets Fe and FeSn, at 1.7 and 2.6 times the measured."}, "notes": ["BoltzTraP2 interpolated the bands from 9450 irreducible k-points. The sums over the Fermi surface are at 300 K, without spin–orbit coupling. The plasma frequency is Drude's, unscreened. All electrons are taken to have one mean free path λ, which isn't calculated. Correlations that make electrons heavier are left out.", "These are the figures of the magnetic order that is given, and can change much with that order.", "The remaining notes are on the crystal's structure and ground state.", "r²SCAN+rVV10 can give a metal moments that are too large, or that the real one lacks, and can choose the wrong order."], "caution": "The crystal's structure or ground state is in some doubt; see the notes after the results.", "values": {"plasma_frequency_eV": 0.88, "rms_fermi_velocity_1e5_m_per_s": 1.43, "resistivity_times_mean_free_path_1e-16_ohm_m2": 102, "lowest_plasma_frequency_eV": 0.6, "highest_plasma_frequency_eV": 1.28, "resistivity_times_mean_free_path_along_best_axis_1e-16_ohm_m2": 55.2, "resistivity_times_mean_free_path_along_worst_axis_1e-16_ohm_m2": 177, "spin_polarisation_of_current_percent": -99}, "structure": {"cell": {"a": 6.118, "c": 19.976}, "sites": [["Cs", "2c", "1/3", "2/3", 0.25], ["Cs", "4e", 0, 0, 0.1551], ["Cs", "4f", "1/3", "2/3", 0.05], ["Pt", "2d", "1/3", "2/3", 0.75], ["As", "4f", "1/3", "2/3", 0.6289]], "relaxed_in": "r²SCAN+rVV10", "starting_structure": "a guess, made by putting other elements into another crystal's structure, and relaxing or resizing it with learned potentials"}, "ground_state": {"method": "r²SCAN+rVV10", "program": "dft", "energy_above_hull_meV_per_atom": 0, "magnetic_order": "ferromagnetic", "kind_of_order_is_decided_in_this_method": false}, "notes_on_the_results": {"notes": ["The plasma frequency is 0.60 eV in the ab plane and 1.28 along c, with a root mean square of 0.88.", "The resistivity times λ is 177 × 10⁻¹⁶ Ω m² in the ab plane and 55.2 along c, with a harmonic mean of 102.", "The mean plasma frequency is 0.05 eV for the majority spin and 0.88 eV for the minority spin, which add in squares. In these sums the two spins have 0.00 and 0.59 states per eV and atom. With one relaxation time, the current's spin polarisation is 99%, in favour of the minority spin.", "The remaining notes are on the crystal's structure and ground state.", "The magnetic order is undecided, since the lowest states are too close to rank with confidence."]}, "run_times": {"this_property": ["r²SCAN+rVV10 single point with band energies, 31 runs (16 atoms, 256 k-points, spin-polarised): from 53 s (bands at 20 k-points) to 6.5 min (bands at 704 k-points) on 16 vCPUs (Intel Xeon), summing to 2.0 h.", "BoltzTraP2, band interpolation and Boltzmann transport, 6 runs (16 atoms, 10 bands): from 2 s (20 irreducible k-points) to 13 s (1,408 irreducible k-points) on 4 vCPUs (AMD EPYC), summing to 25 s.", "BoltzTraP2, band interpolation and Boltzmann transport, 2 runs (16 atoms, 10 bands): 75 s (3,410 irreducible k-points) and 9.3 min (9,450 irreducible k-points) on 32 vCPUs.", "Together these used 37 vCPU-hours."]}}